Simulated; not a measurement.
{"property": "local vibrational modes of a defect", "host": "α-Al₂O₃", "formula": "Al2O3", "defect": "Ga on a site of Al paired with N on a site of O", "symbol": "Ga_Al–N_O", "charge": "+4", "space_group_of_the_host": "R-3c", "series": ["Local modes of N on a site of O paired with another defect, in α-Al₂O₃", "Local modes of Ga_Al–N_O in α-Al₂O₃, by charge", "Local modes of Ga_Al–N_O(+4) across hosts"], "method": "Every value is calculated by DFT, and not measured, in the plane-wave PAW program VASP 6.6.1, and is in the meta-GGA r²SCAN unless it's under another method's name. The cell has 80 sites, on the lattice of r²SCAN in our DFT code, with one mean-value k-point, a cutoff of 500 eV and the PAW files Al, Ga_d_GW, N_GW_new and O_GW_new. Its charge has a uniform background, and its forces no correction for that. Each run began with a rough one in PBEsol, from neutral atoms, whose mismatch in charge can set off a BRMIX warning there. The form and spin that it starts from were the lowest at this charge in HSE06, in a search of many sites, shapes and spins in our DFT code, on an earlier build, in which this charge is stable for some Fermi levels. That leaves out states whose carrier spreads into the host's bands. Such a search misses a lower form in about 4% of cases. r²SCAN relaxed that start, and moved the light atom (N#1) by ±0.02 Å along three axes. The other force constants began as the perfect supercell's in r²SCAN, with guessed springs for new bonds. Those that a local mode needs were then calculated, by further moves along it, until at least 95% of it lay along calculated moves. That analysis is by our own code. To compare methods, the screened hybrid HSE06 and the GGAs PBEsol and RPBE were each set to relax the defect in that cell, and to move it there along the highest of those modes, up to three (only the highest of a degenerate set), allowing for a small change in their shape. All keep that one lattice. Each method's own would change its values. There is no dispersion term, spin–orbit coupling, temperature or zero-point expansion of the lattice.", "lab_check": "For modes of heavier atoms, r²SCAN passed a check against 45 measured lines in semiconductors, with none in an oxide. It found no mode for one. Its harmonic values of the rest were 2.0% off on average and 9% at worst, and its changes between defects in one host were 8% off, with the right sign in 269 of the 270 that were over 3%. HSE06 was about 2% off, and PBEsol and RPBE 3 to 4% too low. Over both H and heavier atoms, 45 isotope shifts were 4.6% off. Most of the measured lines were read in abstracts, reviews and tables, and no mode in a gap of the host's bands was among them.", "known_error": "In 95 defects in oxides, nitrides and other crystals with wide gaps, a cell of about twice this size changed local modes by 0.5% on average and 2.6% at most, but for one that relaxed otherwise. A 2×2×2 k-mesh changed those of about 120 defects by 0.2% on average and 3% at most. Harder PAW files at 950 eV changed 115 defects' modes by 0.5% on average and 7% at most. Moving every atom changed three defects' by at most 0.2%. A mode near a band's edge can count as local in one cell and not in another, and one can be missed if it's weakly localised, above all in a gap, or if it lies mostly on a displaced neighbour. Under 1,000 cm⁻¹ HSE06's values, which come from its forces, are now and then rough. ", "definitions": "A local mode here lies outside the perfect crystal's phonon bands (over 1% above their top, or in a gap and 2.5% clear of them), and has at least 30% of its kinetic energy on the light atoms and their neighbours. The defect's other atoms may have modes of their own, which are given apart, and only where they were calculated and lie over 2% above the bands. The point group is that of the atoms within about 3 Å of the defect, to 0.05 Å. Modes that it makes degenerate are given as one, at their mean, since the cell's shape and its k-points can split them, and can lower the point group too. Wavenumbers are harmonic unless they're called anharmonic, and are for each element's commonest isotope. Whether a mode shows in infrared absorption or Raman scattering isn't calculated. A light atom's force constants and own wavenumbers are with every other atom held, along its three principal axes, and aren't lines of a spectrum. Its quartiles are those of the wavenumbers among which its kinetic energy along that axis is shared once all atoms move. Inside the host's bands these are rough, since they rest mostly on the perfect crystal's force constants, and are no sharp lines. A small v is a vacancy.", "notes": ["In the search this charge was not stable in r²SCAN, so it may not occur in equilibrium."], "structure_in_r²SCAN": {"shape": "One N lies between the sites, with 2 O at 1.37 to 1.39 Å and 2 Al at 2.24 to 2.30 Å. One Ga lies on a 6-fold site of Al, with 5 O at 1.82 to 2.10 Å. A 4-fold site of O is empty, 1.32 Å from the N and 2.17 Å from the Ga. Those two atoms are 3.39 Å apart. Of the host's other atoms, these have drawn apart: O–Al from 1.97 to 2.77 Å.", "point_group": "C1", "atoms_Å": {"N#1": "0.000 0.000 0.000", "O#2": "-1.009 0.494 0.779", "O#3": "0.834 -0.641 0.915", "Al#4": "2.095 0.761 -0.163", "Al#5": "-0.668 -0.918 -1.994", "Ga#6": "-0.645 2.125 -2.564"}, "largest_force_left_eV/Å": 0.005}, "electrons_in_r²SCAN": {"net_spin_μB": 1, "moments_in_the_atoms'_spheres_μB": {"N#1": 0.5, "O#2": 0.11, "O#3": 0.09}, "least_gap_within_one_spin_at_the_k_point_eV": 1.59, "energies_of_other_net_spins_above_it_unrelaxed_eV": {"3 μB": 5.59}}, "top_of_the_host's_phonon_bands_in_r²SCAN": "877 cm⁻¹, from the force constants of a perfect cell of 190 sites. Those lack the long-range field of the longest longitudinal optical waves, which may lie higher, or in a gap. Without that field a gap among the optical bands can also close, and a mode in it then isn't listed.", "local_modes": [{"r²SCAN_wavenumber_cm⁻¹": 1035, "degeneracy": 1, "lies": "18% above the host's phonon bands", "shares_of_its_kinetic_energy": {"N#1": 0.59, "O#2": 0.28, "O#3": 0.08}, "moves_for_a_longest_of_1": {"N#1": "0.39 -0.08 -0.92", "O#2": "-0.42 0.14 0.48", "O#3": "0.07 -0.08 0.33"}, "changes_of_bonds_with_those_moves": {"N#1–O#2": 1.47, "N#1–O#3": 0.63, "N#1–Al#4": -0.42, "N#1–Al#5": -0.74}, "direction_of_N#1's_move": "24° from the c axis", "isotopes_in_r²SCAN": [{"change": "¹⁵N in place of ¹⁴N at N#1", "wavenumber_cm⁻¹": 1015, "shift_cm⁻¹": -20.2}, {"change": "¹⁸O in place of ¹⁶O at O#2", "wavenumber_cm⁻¹": 1019, "shift_cm⁻¹": -15.8}], "by_method_cm⁻¹": {"r²SCAN": 1035, "HSE06": 1139, "PBEsol": 1010, "RPBE": 981}, "methods'_range_as_%_of_their_mean": 15.2}, {"r²SCAN_wavenumber_cm⁻¹": 934, "degeneracy": 1, "lies": "6% above the host's phonon bands", "motion": "N#1 moves to and fro between O#2 and O#3, lengthening one distance as it shortens the other: an asymmetric stretch.", "shares_of_its_kinetic_energy": {"N#1": 0.46, "O#3": 0.23, "O#2": 0.06, "Al#4": 0.02}, "moves_for_a_longest_of_1": {"N#1": "-0.72 0.57 -0.40", "O#2": "0.30 -0.15 -0.06", "O#3": "0.32 -0.35 0.45", "Al#4": "0.04 0.13 -0.09", "Al#5": "-0.04 0.03 0.01"}, "changes_of_bonds_with_those_moves": {"N#1–O#2": -0.83, "N#1–O#3": 1.6, "N#1–Al#4": 0.54, "N#1–Al#5": -0.34}, "direction_of_N#1's_move": "67° from the c axis", "isotopes_in_r²SCAN": [{"change": "¹⁵N in place of ¹⁴N at N#1", "wavenumber_cm⁻¹": 920, "shift_cm⁻¹": -13.8}, {"change": "¹⁸O in place of ¹⁶O at O#3", "wavenumber_cm⁻¹": 923, "shift_cm⁻¹": -11.1}], "by_method_cm⁻¹": {"r²SCAN": 934, "HSE06": 1038, "PBEsol": 927, "RPBE": 900}, "methods'_range_as_%_of_their_mean": 14.5}], "light_atoms_in_r²SCAN": [{"atom": "N#1", "neighbours_Å": {"O#2": 1.367, "O#3": 1.394, "Al#4": 2.235, "Al#5": 2.295}, "principal_axes": [{"axis": "0.33 -0.03 -0.95", "force_constant_eV/Å²": 36.2, "own_wavenumber_cm⁻¹": 839, "quartiles_cm⁻¹": [390, 1030, 1030]}, {"axis": "0.74 -0.62 0.27", "force_constant_eV/Å²": 27.2, "own_wavenumber_cm⁻¹": 727, "quartiles_cm⁻¹": [260, 840, 930]}, {"axis": "-0.59 -0.79 -0.18", "force_constant_eV/Å²": 10.6, "own_wavenumber_cm⁻¹": 453, "quartiles_cm⁻¹": [350, 450, 520]}]}], "bonds_by_method_Å": {"mean from N#1 to O#2 and O#3": {"r²SCAN": 1.381, "HSE06": 1.354, "PBEsol": 1.382, "RPBE": 1.398}}, "host_crystal": {"primitive_cell_Å": ["-4.7596 0.0000 0.0000", "2.3798 -4.1219 0.0000", "-2.3798 1.3740 4.3321"], "supercell_matrices": {"80 sites": [[-2, -2, 0], [-2, 0, 0], [0, 0, -2]]}}, "run_times": ["r²SCAN relaxation, force constants and local modes, in VASP, in the small cell (80 atoms): 2,931 s on 16 vCPUs (Intel Xeon).", "HSE06 relaxation and displacements, in VASP, in the small cell (80 atoms): 2,307 s on 32 vCPUs (Intel Xeon).", "PBEsol relaxation and displacements, in VASP, in the small cell (80 atoms): 779 s on 16 vCPUs (AMD EPYC).", "RPBE relaxation and displacements, in VASP, in the small cell (80 atoms): 669 s on 16 vCPUs (Intel Xeon).", "r²SCAN single point at another spin, in VASP, in the small cell (80 atoms): 115 s on 16 vCPUs (AMD EPYC)."]}